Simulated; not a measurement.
{"property": "segregation of a dopant, solute or vacancy to a planar fault", "host": "InAs", "host_structure": "zinc-blende", "fault": "intrinsic stacking fault on (1 1 1)", "guest": "Ge on a site of In, at a charge of +1", "series": ["Guests on sites of In at the intrinsic stacking fault on (1 1 1) in zinc-blende InAs"], "definition": "A segregation energy is that of the cell with the guest at a site, less that with it at the reference, 13.7 Å from the fault's middle. A negative one means that the fault binds the guest. The cell has a uniform background of opposite charge, and no free carriers. The record is for this charge alone, which needn't be the stable one. The fault is polar: in r²SCAN an electron's potential energy steps by +0.029 eV across it, as the height rises towards the cation face. So a positive guest lies 0.029 eV higher anywhere below the fault, until free carriers screen the step. Its energies are shifted to count from the crystal on the other side, with the repeated cell's own field taken out. Every method takes r²SCAN's step, so they agree more than they otherwise would. ", "method": "r²SCAN in VASP 6.6.1, with plane waves and PAW, in a fixed periodic cell of 192 sites, in which the faults lie 28 Å apart and the guest 15.0 Å from its images. The learned potential PET-MAD, which knows no charge, relaxed 20 starts, with the guest or its neighbours pushed off each site. r²SCAN relaxed every atom, from each ideal site, shaken and without symmetry. It took the PAW files As, In and Ge_d, and our own optimiser moved the atoms. Any Bader charges are critic2's, on VASP's grid, and any moments are within the PAW spheres. The plane waves had a cutoff of 390 eV, with Gaussian smearing of 0.01 eV, and energies are taken to zero width. The k-mesh was 2×2×1, shifted off Γ. Each final structure was run with and without spin, unless it had closed shells and a gap of over 0.4 eV, and the lower state kept. HSE06 and PBEsol repeated the main sites as single points on r²SCAN's structures, at 390 and 390 eV. The structures were scaled by 0.999 for PBEsol, which brings the pure host to that functional's own volume. HSE06 began from r²SCAN's spin, at the one k-point (¼, ¼, ¼) and with a coarser grid for the orbitals, and its energies add r²SCAN's change from those to its own mesh and grid. There is no spin–orbit coupling, and no vibration or temperature. Neighbours are listed out to 3.24 Å, or to 1.22 times the nearest one's distance if that is more. The clean fault's and the perfect crystal's values are from smaller cells, with their own meshes and cutoffs. VASP's warning BRMIX is harmless where it comes from starting a charged cell with neutral atoms' densities.", "known_errors": "No segregation energy has been checked against a measurement. Wider or longer cells moved ten guests' energies by 0.003 eV (3%) on average, and at most by 0.019. A search with about three times the starts, and harder shakes, changed one of 32 cases drawn at random by over 0.01 eV: an interstitial H, by 0.08. None of those guests had a lone pair. Any checks and tests that are quoted were made in another program, our DFT code, on like cells. On 33 cases in semiconductors, the two programs' segregation energies differed on average by 0.005 eV (2%) in r²SCAN and 0.004 (2%) in HSE06, and at most by 0.04 of 1.5 eV.", "segregation_energy_on_the_site_nearest_the_fault's_middle_eV": {"r2SCAN": 0.03, "HSE06": 0.027, "PBEsol": 0.027}, "agreement": "The methods agree on the sign. They span 0.003, or 11% of their mean size.", "lowest_site_near_the_fault": {"height_ang": 3.99, "segregation_energy_eV": {"r2SCAN": 0.001, "HSE06": -0.001, "PBEsol": 0.001}}, "sites": [{"height_ang": 0.44, "segregation_energy_eV": {"r2SCAN": 0.03, "HSE06": 0.027, "PBEsol": 0.027}, "r2SCAN": {"without_the_guest": {"stacking": "hexagonal", "neighbours_ang": "3 As at 2.656, 1 As at 2.662"}, "neighbours_ang": "3 As at 2.491, 1 As at 2.499", "move_off_the_site_ang": 0.01, "bader_charge_e": 0.5, "gap_on_a_mesh_that_misses_the_band_edges_eV": 1.11}}, {"height_ang": -3.11, "segregation_energy_eV": {"r2SCAN": 0.049, "HSE06": 0.047, "PBEsol": 0.045}, "r2SCAN": {"without_the_guest": {"stacking": "hexagonal", "neighbours_ang": "3 As at 2.656, 1 As at 2.663"}, "neighbours_ang": "3 As at 2.494, 1 As at 2.502", "move_off_the_site_ang": 0.0, "bader_charge_e": 0.5, "gap_on_a_mesh_that_misses_the_band_edges_eV": 1.07}}, {"height_ang": 3.99, "segregation_energy_eV": {"r2SCAN": 0.001, "HSE06": -0.001, "PBEsol": 0.001}, "r2SCAN": {"without_the_guest": {"stacking": "cubic", "neighbours_ang": "4 As at 2.654"}, "neighbours_ang": "4 As at 2.491", "move_off_the_site_ang": 0.0, "bader_charge_e": 0.5, "gap_on_a_mesh_that_misses_the_band_edges_eV": 1.1}}, {"height_ang": 11.07, "segregation_energy_eV": {"r2SCAN": 0.001}, "r2SCAN": {"without_the_guest": {"stacking": "cubic", "neighbours_ang": "4 As at 2.654"}, "neighbours_ang": "2 As at 2.491, 2 As at 2.495", "move_off_the_site_ang": 0.0, "bader_charge_e": 0.5, "gap_on_a_mesh_that_misses_the_band_edges_eV": 1.04}}, {"height_ang": -13.73, "role": "the reference", "stands_at_eV": 0.028, "r2SCAN": {"without_the_guest": {"stacking": "cubic", "neighbours_ang": "4 As at 2.654"}, "neighbours_ang": "3 As at 2.493, 1 As at 2.495", "move_off_the_site_ang": 0.0, "bader_charge_e": 0.5, "gap_on_a_mesh_that_misses_the_band_edges_eV": 1.03}}], "clean_fault_r2SCAN": {"energy_mJ_per_m2": 27.8, "expansion_along_the_normal_ang": 0.015, "volume_for_each_site_ang3": 28.82}, "perfect_crystal_r2SCAN": {"space_group": "F-43m (216)", "unstrained_cell_to_which_the_indices_refer": {"a_ang": 6.131, "b_ang": 6.131, "c_ang": 6.131, "alpha": 90.0, "beta": 90.0, "gamma": 90.0}, "bulk_modulus_at_fixed_shape_and_sites_GPa": 59, "unstrained_gap_on_its_own_denser_mesh_eV": 0.04}, "structures_r2SCAN": {"about": "The atoms are those nearest the guest, in Å from it, with z along the fault's normal.", "cell_ang": [[13.006, -7.509, 0.0], [0.0, 15.018, 0.0], [0.0, 0.0, 28.333]], "at_a_height_of_0.44_ang": ["Ge 0.000 0.000 0.000", "As -2.033 -1.173 -0.832", "As 0.000 2.348 -0.832", "As 2.033 -1.174 -0.832", "As -0.001 -0.001 2.499", "In 2.187 3.709 0.026", "In 4.306 0.039 0.026", "In -2.120 -3.749 0.025", "In 2.118 -3.750 0.025", "In -2.189 3.709 0.025", "In -4.308 0.039 0.025", "In 0.000 2.511 3.503", "In 2.174 -1.256 3.503", "In -2.176 -1.256 3.504", "In -2.130 -1.229 -3.546", "In 0.000 2.462 -3.546", "In 2.132 -1.230 -3.545", "As 0.000 0.001 -4.490"], "at_the_reference": ["Ge 0.000 0.000 0.000", "As -0.001 -0.001 2.490", "As 2.036 1.176 -0.830", "As -0.001 -2.352 -0.830", "As -2.038 1.176 -0.830", "In 2.123 1.226 -3.537", "In 2.175 -1.257 3.496", "In -0.002 -2.454 -3.537", "In -0.001 2.512 3.496", "In -2.127 1.227 -3.536", "In -2.177 -1.257 3.496", "In 2.124 3.747 0.022", "In 4.307 -0.034 0.022", "In -2.184 -3.714 0.021", "In 2.182 -3.715 0.021", "In -4.309 -0.033 0.022", "In -2.127 3.747 0.022"]}, "run_times": ["r²SCAN relaxation of the perfect crystal, in VASP (2 atoms): 139 s on 16 vCPUs (AMD EPYC).", "r²SCAN relaxation of a fault, with single points of it and of the perfect crystal, in VASP, 2 runs (16 to 28 atoms): 176 to 426 s each on 32 vCPUs (AMD EPYC).", "a search of a guest's sites and forms on the learned potential PET-MAD (192 atoms): 86 s on 16 vCPUs (AMD EPYC).", "r²SCAN runs of the wide cell without a guest, in VASP, 2 runs (192 atoms): 792 to 2,440 s each on 32 vCPUs (AMD EPYC, Intel Xeon).", "r²SCAN relaxation and single point of a guest at one site, in VASP, 5 runs (192 atoms): 2,479 to 3,871 s each on 32 vCPUs (AMD EPYC).", "HSE06 single points on r²SCAN's structures, in VASP, 4 runs (192 atoms): 3,757 to 4,424 s each on 32 vCPUs (AMD EPYC, Intel Xeon).", "PBEsol search for the perfect crystal's volume, in VASP (2 atoms): 15 s on 16 vCPUs (AMD EPYC).", "PBEsol single points on r²SCAN's structures, in VASP, 4 runs (192 atoms): 428 to 450 s each on 32 vCPUs (AMD EPYC, Intel Xeon)."]}